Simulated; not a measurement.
{"formula": "Ac3Os2O10", "space_group": "C2/m", "property": "orbital make-up of the electronic states", "method": {"name": "r²SCAN, with Löwdin's projections of the states", "program": "our DFT code", "known_error": "In our tests on 61 crystals, our DFT code and VASP agreed within 0.05 eV on a centre and 1 point on a share nine times in ten, but another choice of orbitals often changes a share by 10 to 60% of itself, and typically moves a centre by 0.1 eV, or by 0.3 for an early metal's d and 0.7 for a metal's p."}, "notes": ["Our DFT code projects the states on free atoms' orbitals, made orthogonal by Löwdin's method, and our own script averages over energy, so counts and shares are approximate.", "A shell's centre is the mean energy of the middle 80% of its filled states, over all its element's atoms, and its marks are the means around their 10% and 90% points. Its count includes its share of the bonds, so a formally empty shell has one too.", "What a shell has below the lowest energy that is counted, as in the 2s bands of N, O and F, is left out, so its count can be short.", "Energies are from the Fermi level, and states are counted down to −12 eV. A shell may have gaps between its marks, so its centre is a mean and needn't be a level. Weight in a distant band can pull a mark far out, and the centre too.", "Densities of states are of both spins, and are converged to about 5%, except beside narrow peaks and in dips. Those at the Fermi level are averaged over about 0.1 eV, so beside a steep edge they take in its tail.", "The rest of the states lies in shells that aren't named, such as most elements' outer s, or in no orbital, as between the atoms. Most metals' empty p shells aren't projected on, so their neighbours' counts and shares take in part of that weight.", "The d shell of Ac is wide enough to take in part of the neighbours' states, so its weight in the filled states and at the Fermi level can be too high.", "The f shell of Ac is empty in the free atom, so its count is mixed in from other states, and its weight in the filled states and at the Fermi level depends much on the projection.", "These states are calculated without spin–orbit coupling, which would split Os 5d.", "The remaining notes are on the crystal's structure and ground state.", "Without a U, r²SCAN can turn an insulating oxide or halide with moments into a metal.", "The magnetic orders were compared without spin–orbit coupling, which is strong on Os, and can change which is lowest.", "r²SCAN can give a metal moments that are too large, or that the real one lacks, and can choose the wrong order."], "caution": "The crystal's structure or ground state is in some doubt; see the notes after the results.", "structure": {"cell": {"a": 8.131, "b": 8.199, "c": 7.07, "beta": 116.61}, "sites": [["Ac", "2a", 0, 0, 0], ["Ac", "4h", 0, 0.2583, 0.5], ["Os", "4i", 0.3664, 0, 0.8237], ["O", "4i", 0.1025, 0, 0.7203], ["O", "4i", 0.3186, 0, 0.5268], ["O", "4i", 0.3653, 0, 0.1054], ["O", "8j", 0.1391, 0.2688, 0.2082]], "relaxed_in": "r²SCAN", "starting_structure": "a guess, made by putting other elements into another crystal's structure, and relaxing or resizing it with learned potentials"}, "values": {"filled_shells": {"Ac 6d": {"electrons_per_atom": 1.0, "centre_eV": -3.99, "lower_mark_eV": -6.6, "upper_mark_eV": -1.7}, "Ac 5f": {"electrons_per_atom": 0.4, "centre_eV": -3.46, "lower_mark_eV": -6.2, "upper_mark_eV": -1.6}, "Os 5d": {"electrons_per_atom": 5.2, "centre_eV": -5.32, "lower_mark_eV": -7.1, "upper_mark_eV": -0.7}, "O 2p": {"electrons_per_atom": 4.7, "centre_eV": -3.56, "lower_mark_eV": -6.4, "upper_mark_eV": -1.7}}, "states_at_the_fermi_level_per_eV_per_atom": 0.28, "mean_states_per_eV_per_atom_in_ranges_from_the_fermi_level": {"−1.5 to 0 eV": 0.21, "−0.3 to 0 eV": 0.27, "0 to 0.3 eV": 0.22, "0 to 1.5 eV": 0.22}, "shares_at_the_fermi_level_percent": {"Os 5d": 48, "O 2p": 44, "Ac 6d": 4, "Ac 5f": 1, "the rest": 2}, "states_at_the_fermi_level_per_eV_per_atom_of_its_element": {"Ac 6d": 0.06, "Ac 5f": 0.021, "Os 5d": 1.0, "O 2p": 0.18}}, "ground_state": {"method": "r²SCAN", "program": "our DFT code", "energy_above_hull_meV_per_atom": 0, "magnetic_order": "antiferromagnetic", "kind_of_order_is_decided_in_this_method": false}, "notes_on_the_results": {"notes": ["Within 1.5 eV of the Fermi level the density of states, per eV and atom and averaged over about 0.1 eV, is highest (0.75) at +1.10 eV. It stays above half of that from +0.88 to +1.23 eV. Unaveraged, it is under 0.002, as in a gap or a very light band, from about −1.13 to −0.58 eV.", "The remaining notes are on the crystal's structure and ground state.", "The magnetic order is undecided, since the lowest states are too close to rank with confidence."]}, "run_times": {"this_property": ["Our DFT code, r²SCAN single point with density of states (30 atoms, 5×5×5 k-mesh, 800-point k-mesh for the density of states, spin-polarised): 3.0 min on 16 vCPUs (AMD EPYC)."]}}